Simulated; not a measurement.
{"title": "Ordered monolayers of R–PO(OH)₂ (R = 1H,1H,2H,2H-perfluorodecyl) on bare Rh(111)", "method": "Plane-wave PAW DFT in VASP 6.6.1, at 0 K with no vibrations. rev-vdW-DF2 relaxed the structures, and r²SCAN+rVV10, optB88-vdW and BEEF-vdW are single points on those. The three vdW-DFs use VASP's recommended PAW datasets at 500 eV, and r²SCAN+rVV10 harder ones at 600 eV. The single points have real-space projectors, a dipole correction and on a metal a finer mesh of k-points than the relaxations. Smearing is Gaussian, of 0.15 eV on a metal and otherwise 0.03, and energies are extrapolated to none. At each density, rigid molecules with extended chains were packed from random starts, the learned potential PET-MAD-S with D3 relaxed and varied the best of those, and DFT relaxed the lowest few. The free molecule is the lowest of up to four conformers, with its chain extended.", "known_errors": "This kind of calculation missed our marks against measured monolayers, each of which was compared at its measured density, or else at the one with the lowest energy per molecule. For 33 layers the change of work function was off by 0.5 to 0.6 eV (69 to 87%, by the functional), mostly too negative, which is about as poor as guessing one value. Only 8 of those were measured from a clean face, and there rev-vdW-DF2 was off by 0.4 eV (56%). The tilts of 22 were off by 23° (109%), mostly too large. The thicknesses of 13 were off by 18%, and the densities of 18 by 19%, both mostly too small. The energies are unchecked. A second, harder search of 55 random layers found a packing over 0.1 eV lower for 3 of them, by up to 0.3 eV (16%). It moved their changes of work function, which depend strongly on the packing, by about 0.14 eV (12%) on average, and by up to 1.6 eV. Finer k-points moved 16 layers' energies by at most 0.02 eV (0.3% on average). The layer is a perfect crystal with at most three molecules in its cell, on a flat face. So small a cell can space the heads unevenly, which overstates a layer's crowding. A real layer has disordered chains, domains and pinholes, and may rebuild the face, as thiolates do on Cu, Ag and Au by binding adatoms. The search started from the stated form of the head, with acidic protons free to move, so another form may be lower. No barrier to forming the layer, or to its falling apart, was calculated. The energies leave out the entropy that a gas loses on binding, and any solvent, so they don't by themselves say which density forms. ", "face": {"name": "bare Rh(111)", "made": "The slab was cut from the bulk crystal, with 4 atomic layers. The lowest 2 are held at the bulk's places. It keeps the lattice constants of r²SCAN+rVV10, and was relaxed again in each layer's own cell.", "caveat": "In r²SCAN+rVV10 this slab is slightly lower with weak magnetic moments, which are probably an artefact of the functional."}, "molecule": {"formula": "C₁₀H₆F₁₇O₃P", "smiles": "OP(=O)(O)CCC(F)(F)C(F)(F)C(F)(F)C(F)(F)C(F)(F)C(F)(F)C(F)(F)C(F)(F)F", "R": "1H,1H,2H,2H-perfluorodecyl"}, "equation": "R–PO(OH)₂ → RPO₃* + H₂", "notation": "* marks what is on the face, and a negative energy is downhill from the clean face and the gas. A tilt is from the face's normal, and the thickness runs from the clean face's highest atom to each molecule's highest, both other than H, and is averaged over the cell's molecules. The change of work function is that of the vacuum level over the face, against that under the slab.", "layers": [{"molecules_per_nm²": 3.22, "area_per_molecule_Å²": 31.1, "molecules_in_the_cell": 2, "k_points": "4×8", "energy_of_the_equation_per_molecule_eV": {"rev-vdW-DF2": -1.51, "r²SCAN+rVV10": -1.89, "optB88-vdW": -2.06, "BEEF-vdW": -1.28}, "energy_per_area_in_rev-vdW-DF2_eV_per_nm²": -4.8, "change_of_work_function_eV": {"rev-vdW-DF2": 1.05, "r²SCAN+rVV10": 1.24, "optB88-vdW": 1.13, "BEEF-vdW": 1.32}, "work_function_of_the_clean_slab_eV": {"rev-vdW-DF2": 5.45, "r²SCAN+rVV10": 5.24, "optB88-vdW": 5.46, "BEEF-vdW": 5.36}, "tilt_of_each_tail_degrees": [34, 34], "thickness_Å": 14.9, "gauche_bonds_within_the_cell's_tails": 0, "each_molecule's_bonds_to_the_face_Å": ["O–Rh 2.04, O–Rh 2.05, O–Rh 2.06", "O–Rh 2.04, O–Rh 2.04, O–Rh 2.07"], "packings_relaxed_with_the_potential": 80, "DFT's_other_packings_above_it_eV_per_molecule": [0.0, 0.04]}, {"molecules_per_nm²": 2.68, "area_per_molecule_Å²": 37.3, "molecules_in_the_cell": 1, "k_points": "6×8", "energy_of_the_equation_per_molecule_eV": {"rev-vdW-DF2": -1.47, "r²SCAN+rVV10": -1.83, "optB88-vdW": -1.99, "BEEF-vdW": -1.25}, "energy_per_area_in_rev-vdW-DF2_eV_per_nm²": -3.9, "change_of_work_function_eV": {"rev-vdW-DF2": 0.96, "r²SCAN+rVV10": 1.11, "optB88-vdW": 1.02, "BEEF-vdW": 1.19}, "work_function_of_the_clean_slab_eV": {"rev-vdW-DF2": 5.45, "r²SCAN+rVV10": 5.24, "optB88-vdW": 5.46, "BEEF-vdW": 5.36}, "tilt_of_each_tail_degrees": [47], "thickness_Å": 13.3, "gauche_bonds_within_the_cell's_tails": 0, "each_molecule's_bonds_to_the_face_Å": ["O–Rh 2.03, O–Rh 2.04, O–Rh 2.09"], "packings_relaxed_with_the_potential": 80, "DFT's_other_packings_above_it_eV_per_molecule": [0.05, 0.1]}, {"molecules_per_nm²": 2.3, "area_per_molecule_Å²": 43.5, "molecules_in_the_cell": 1, "k_points": "7×7", "energy_of_the_equation_per_molecule_eV": {"rev-vdW-DF2": -1.38, "r²SCAN+rVV10": -1.76, "optB88-vdW": -1.89, "BEEF-vdW": -1.14}, "energy_per_area_in_rev-vdW-DF2_eV_per_nm²": -3.2, "change_of_work_function_eV": {"rev-vdW-DF2": 0.41, "r²SCAN+rVV10": 0.54, "optB88-vdW": 0.46, "BEEF-vdW": 0.63}, "work_function_of_the_clean_slab_eV": {"rev-vdW-DF2": 5.46, "r²SCAN+rVV10": 5.24, "optB88-vdW": 5.47, "BEEF-vdW": 5.36}, "tilt_of_each_tail_degrees": [56], "thickness_Å": 11.7, "gauche_bonds_within_the_cell's_tails": 0, "each_molecule's_bonds_to_the_face_Å": ["O–Rh 2.04, O–Rh 2.05, O–Rh 2.08"], "packings_relaxed_with_the_potential": 75, "DFT's_other_packings_above_it_eV_per_molecule": [0.01, 0.07]}], "between_the_densities": {"molecules_per_nm²_with_the_lowest_energy_per_molecule": {"rev-vdW-DF2": 3.22, "r²SCAN+rVV10": 3.22, "optB88-vdW": 3.22, "BEEF-vdW": 3.22}, "one_density_is_within_0.05_eV_of_the_lowest_in_every_method": true, "energy_of_each_added_molecule_eV": {"from 2.30 to 2.68 per nm²": {"rev-vdW-DF2": -2.0, "r²SCAN+rVV10": -2.2, "optB88-vdW": -2.6, "BEEF-vdW": -1.9}, "from 2.68 to 3.22 per nm²": {"rev-vdW-DF2": -1.7, "r²SCAN+rVV10": -2.2, "optB88-vdW": -2.4, "BEEF-vdW": -1.4}}, "note": "An added molecule's energy is a small difference between two layers, which magnifies their errors several times."}, "structure_of_one_layer": {"molecules_per_nm²": 3.22, "cell_Å": [[-9.375, 6.959, 0.0], [-2.679, -4.639, 0.0], [0.0, 0.0, 42.0]], "atoms_Å": ["Rh -8.04 1.55 1.00 held", "Rh -6.70 0.77 3.19 held", "Rh -5.35 -0.01 5.36", "Rh -4.05 -0.78 7.55", "Rh -10.71 1.55 1.00 held", "Rh -9.37 0.77 3.19 held", "Rh -8.04 -0.00 5.38", "Rh -6.69 -0.79 7.50", "Rh -6.70 3.87 1.00 held", "Rh -5.36 3.09 3.19 held", "Rh -4.01 2.31 5.36", "Rh -2.68 1.57 7.56", "Rh -9.37 3.87 1.00 held", "Rh -8.04 3.09 3.19 held", "Rh -6.70 2.32 5.38", "Rh -5.36 1.55 7.50", "Rh -2.68 -3.09 1.00 held", "Rh -10.71 3.09 3.19 held", "Rh -9.38 2.32 5.38", "Rh -8.01 1.54 7.55", "Rh -2.68 1.55 1.00 held", "Rh -1.34 0.77 3.19 held", "Rh -0.01 -0.01 5.39", "Rh -10.71 1.56 7.56", "Rh -1.34 -0.77 1.00 held", "Rh -9.37 5.41 3.19 held", "Rh -8.03 4.64 5.38", "Rh -6.70 3.84 7.57", "Rh -4.02 -0.77 1.00 held", "Rh -2.68 -1.55 3.19 held", "Rh -1.34 -2.32 5.37", "Rh -9.38 3.87 7.51", "Rh -6.70 -0.77 1.00 held", "Rh -5.36 -1.55 3.19 held", "Rh -4.02 -2.32 5.38", "Rh -2.67 -3.10 7.51", "Rh -5.36 1.55 1.00 held", "Rh -4.02 0.77 3.19 held", "Rh -2.68 -0.00 5.38", "Rh -1.32 -0.80 7.57", "O -10.52 1.64 9.60", "P -9.31 0.78 10.08", "O -7.95 1.37 9.58", "O -9.45 -0.71 9.63", "C -9.25 0.87 11.89", "C -10.57 1.32 12.54", "C -10.29 1.85 13.93", "F -9.41 2.92 13.84", "F -9.68 0.89 14.70", "C -11.56 2.36 14.69", "F -12.05 3.44 13.99", "F -12.49 1.36 14.64", "C -11.33 2.79 16.18", "F -10.34 3.73 16.19", "F -10.93 1.70 16.89", "C -12.60 3.38 16.90", "F -13.63 2.50 16.77", "F -12.93 4.57 16.31", "C -12.37 3.66 18.44", "F -11.18 4.29 18.61", "F -12.34 2.46 19.08", "C -13.49 4.55 19.08", "F -13.28 5.85 18.70", "F -14.71 4.15 18.63", "C -13.51 4.50 20.65", "F -12.25 4.69 21.12", "F -13.96 3.27 21.04", "C -14.44 5.56 21.33", "F -14.49 5.30 22.66", "F -15.69 5.49 20.83", "F -13.97 6.81 21.15", "H -8.45 1.58 12.11", "H -8.93 -0.11 12.28", "H -11.29 0.49 12.61", "H -11.04 2.13 11.95", "O -4.14 -5.44 9.63", "P -5.41 -4.65 10.08", "O -6.72 -5.34 9.59", "O -5.37 -3.17 9.60", "C -5.47 -4.62 11.87", "C -6.77 -3.95 12.36", "C -6.77 -3.87 13.87", "F -5.69 -3.12 14.29", "F -6.65 -5.13 14.42", "C -8.06 -3.22 14.47", "F -8.03 -1.88 14.17", "F -9.15 -3.76 13.85", "C -8.21 -3.42 16.02", "F -6.99 -3.34 16.60", "F -8.72 -4.67 16.23", "C -9.15 -2.37 16.71", "F -10.25 -2.17 15.93", "F -8.46 -1.20 16.80", "C -9.62 -2.80 18.14", "F -8.61 -3.46 18.77", "F -10.68 -3.64 17.99", "C -10.07 -1.61 19.06", "F -8.96 -0.99 19.56", "F -10.78 -0.72 18.31", "C -10.96 -2.06 20.27", "F -10.38 -3.13 20.88", "F -12.19 -2.42 19.82", "C -11.18 -0.95 21.36", "F -12.10 -1.40 22.25", "F -11.64 0.19 20.80", "F -10.04 -0.68 22.02", "H -4.58 -4.06 12.22", "H -5.39 -5.65 12.24", "H -7.64 -4.53 12.03", "H -6.87 -2.93 11.95"]}, "run_times": ["rev-vdW-DF2 relaxation of a molecule in VASP, with the learned potential PET-MAD-S choosing the steps, 3 runs (37 atoms): 749 to 2,086 s each on 32 vCPUs (AMD EPYC).", "single points of a molecule in VASP, in rev-vdW-DF2, optB88-vdW, BEEF-vdW (37 atoms): 1,159 s on 32 vCPUs (AMD EPYC).", "single points of a molecule in VASP, in r²SCAN+rVV10 (37 atoms): 684 s on 32 vCPUs (AMD EPYC).", "rev-vdW-DF2 relaxation of a molecule in VASP, with the learned potential PET-MAD-S choosing the steps (2 atoms): 160 s on 8 vCPUs (AMD EPYC).", "single points of a molecule in VASP, in rev-vdW-DF2, optB88-vdW, BEEF-vdW (2 atoms): 206 s on 8 vCPUs (AMD EPYC).", "single points of a molecule in VASP, in r²SCAN+rVV10 (2 atoms): 183 s on 8 vCPUs (AMD EPYC).", "search over packings with the learned potential PET-MAD-S and D3 (110 atoms): 743 s on 32 vCPUs (AMD EPYC).", "rev-vdW-DF2 relaxation in VASP, with the learned potential PET-MAD-S choosing the steps, 9 runs (59 to 110 atoms): 1,253 to 6,547 s each on 32 vCPUs (AMD EPYC, Intel Xeon).", "rev-vdW-DF2 relaxation in VASP, with the learned potential PET-MAD-S choosing the steps, 7 runs (24 to 40 atoms): 940 to 3,642 s each on 16 vCPUs (AMD EPYC, Intel Xeon).", "single points in VASP, in rev-vdW-DF2, optB88-vdW, BEEF-vdW, 4 runs (59 to 110 atoms): 6,635 to 10,584 s each on 32 vCPUs (AMD EPYC, Intel Xeon).", "single points in VASP, in rev-vdW-DF2, optB88-vdW, BEEF-vdW, 4 runs (24 to 40 atoms): 5,047 to 8,014 s each on 16 vCPUs (AMD EPYC, Intel Xeon).", "single points in VASP, with no result as it passed its time limit: 39,604 s on 32 vCPUs (AMD EPYC).", "single points in VASP, in r²SCAN+rVV10 (110 atoms): 15,420 s on 60 vCPUs (AMD EPYC).", "single points in VASP, in rev-vdW-DF2, with spin, 3 runs (59 to 110 atoms): 1,286 to 3,223 s each on 32 vCPUs (AMD EPYC).", "single points in VASP, in r²SCAN+rVV10, 5 runs (24 to 63 atoms): 6,478 to 13,918 s each on 32 vCPUs (AMD EPYC, Intel Xeon).", "search over packings with the learned potential PET-MAD-S and D3, 2 runs (59 to 63 atoms): 309 to 489 s each on 16 vCPUs (AMD EPYC)."]}